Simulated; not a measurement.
{"material": "Pm-3m VTc(100) on Fd-3m Ge(100)", "family": "metals on semiconductors and insulators", "design": {"substrate": "Ge", "film": "VTc", "fit": 1}, "method": "One abrupt interface between two stoichiometric slabs in vacuum, at 0 K, with the film strained to the substrate. Indices are on the axes of each space group's standard setting. Each crystal was relaxed beforehand in r²SCAN+rVV10 in VASP. The learned potential PET-MAD ranked its faces and endings, and with D3 chose the arrangement, and but for magnetic metals and some other magnets set the film's thinning and inner displacements and each slab's far face, which DFT holds as they are. r²SCAN+rVV10 in our DFT code (PAW, 480 eV, dipole correction) relaxed up to 6 Å on each side of the interface, and the same atoms of each slab alone, for up to three pairs of endings. The values are those of the pair with the highest work of separation less the cost of its two cuts, which is the potential's less what the bare slabs gain in DFT. Band edges are those of the unstrained bulk crystals in HSE06, plus any spin–orbit shift from r²SCAN in VASP, lined up by the atoms' potentials in each slab's middle, and followed to the interface along any field there.", "check_against_measurements": {"summary": "The barriers were compared with published measurements on 249 pairs, whatever face was measured and with a pair's two barriers related by its measured gap, and were 0.45 eV off for electrons and 0.53 for holes (root mean square), with the largest misses on wide gaps. Their differences between two substrates under one metal beat predicting none, though for electrons only narrowly without the gaps of over 5 eV, but those between two metals on one substrate didn't: they were 0.44 eV off against 0.38, though 70% of those measured at 0.2 eV or more had the right sign. The works were compared with those of 62 pairs, mostly from liquid drops on ceramics or glass and then raised by 28% (the median by which the solid metals' calculated surface energies exceed their liquids' measured surface tensions), and were 0.76 J/m² too high on average, most of all on nitrides, SiC and diamond, and their differences were worse than predicting none (1.04 against 0.54 J/m²). The dipole is unchecked. Where two metals' barriers were calculated to differ by 0.65 eV or more, the measured difference was typically a third of that, so a ranking of metals is the calculation's, and may not hold in real contacts. The 25 electron barriers that were calculated at 0.6 eV or less, with 1.5 eV or more for holes, were 0.5 eV too low on average. About a fifth of the library was added after this comparison: most of its magnets, ordered alloys and semimetals, every crystal of over 24 atoms, and those with Pr, Nd or a noble gas. Eleven electron barriers with those metals, seven of them Cr's, were then 0.77 eV off, or 0.43 without Cr on BN, which was 2.2 eV too low. Three more were stopped unfinished.", "properties": {"electron barrier": {"bar": "missed, with an error in a change of substrate of 0.63 eV, against a bar of 0.40 and 1.31 for predicting no change", "least_change_taken_as_resolved": "0.65 eV"}, "hole barrier": {"bar": "missed, with an error in a change of substrate of 0.80 eV, against a bar of 0.40 and 1.71 for predicting no change", "least_change_taken_as_resolved": "0.8 eV"}}, "failed": {"a barrier's change between two metals on one substrate": "an error of 0.44 eV, against a bar of 0.40 and 0.38 for predicting no change", "work of separation": "an error in a change of 1.04 J/m², against a bar of 0.45 and 0.54 for predicting no change"}}, "known_limit": "Against measurements of liquid metals on crystals with a gap, this method's works of separation did worse than predicting no change. They are those of ideal, clean faces, and can be many times the measured ones, above all on diamond, SiC and nitrides. Our DFT code often warns that a k-mesh, which is shifted off Γ, lacks the crystal's symmetry. For 107 bulk crystals with that warning, the HSE06 gaps were within 0.1 eV of VASP's. Its effect on the slabs is untested.", "warnings": ["Nothing tests how far the two crystals would react in time, or whether this interface could be grown. Other faces, endings or oxygen contents can give very different values."], "caution": "Some of these results are doubtful; see the notes after them.", "substrate": {"formula": "Ge", "space_group": "Fd-3m", "lattice_lengths_A": [5.658, 5.658, 5.658], "face": "(100)", "cells_in_the_ending": 1, "outer_planes_before_relaxing": "Ge, Ge at 1.4 Å, Ge at 2.8 Å", "hse06_gap_eV": 0.67, "r2scan_rvv10_gap_without_spin_orbit_coupling_eV": 0.44, "spin_orbit_coupling_included": true, "bare_ionisation_energy_eV": 4.46, "bare_electron_affinity_eV": 3.79}, "film": {"formula": "VTc", "space_group": "Pm-3m", "lattice_lengths_A": [3.003, 3.003, 3.003], "face": "(100)", "cells_in_the_ending": 1, "outer_planes_before_relaxing": "V, Tc at 1.5 Å", "on_the_relaxed_bare_face": "each element's outermost atom lies at a depth of 0.0 Å for V and 1.3 Å for Tc", "note": "The lattice lengths are the unstrained crystal's, and the bare levels the strained film's.", "bare_work_function_eV": 4.04}, "fit": "9 cells of VTc(100) on 5 of Ge(100), with [001] along [01-3], in 80.0 Å² and 162 atoms; the film is strained by −0.7% and −0.7% in the plane and +0.5% along its normal", "values": {"electron_barrier_eV": 0.76, "hole_barrier_eV": -0.09, "work_of_separation_J_per_m2": 3.96, "shortest_distance_across_A": 2.54, "interface_dipole_eV": -0.52}, "standard_errors": {"work_of_separation_J_per_m2": 0.15, "electron_barrier_eV": 0.2, "hole_barrier_eV": 0.2, "interface_dipole_eV": 0.2, "shortest_distance_across_A": 0.05}, "definitions": {"electron_barrier_eV": "The substrate's conduction edge less the Fermi level.", "hole_barrier_eV": "The Fermi level less the substrate's valence edge.", "work_of_separation_J_per_m2": "The energy to part the interface into two relaxed slabs, with the film still strained.", "shortest_distance_across_A": "The shortest distance between an atom of the substrate and one of the film.", "interface_dipole_eV": "How far joining raises the film's levels against the substrate's, from where a common vacuum level puts them.", "standard_errors": "Rough allowances for tied endings, a field in a slab, charge in r²SCAN's bands or a semimetal's gap on the k-mesh. They aren't statistical, and leave out the method's own error."}, "search": ["the learned potential PET-MAD, with D3's dispersion, relaxed 32 placings of 2 pairs of endings, and has a work of separation of 3.71 J/m² for this one", "Ge ends, before relaxing and in one cell of its face, in Ge, Ge at 1.4 Å, Ge at 2.8 Å", "VTc ends, before relaxing and in one cell of its face, in V, Tc at 1.5 Å", "the far face of Ge, away from the interface, is capped with hydrogen, which the count of atoms includes"], "other_endings": ["in the same DFT with VTc ending in Tc, V at 1.5 Å, which ranks 0.30 J/m² behind: electron barrier 0.70 eV, hole barrier −0.03 eV, dipole −0.49 eV and work of separation 3.66 J/m², with a bare work function of 4.00 eV for VTc and Tc–Ge nearest across (its joined cell's furthest atom, of Ge, moved 1.67 Å; less sure, for charge in r²SCAN's own bands, a negative barrier, a rearranged joined cell and a rearranged bare slab)", "another pair of endings ties with the first, in this ranking or in the potential's alone, so its values could have come first"], "bonding": "shortest distance across 2.54 Å (V–Ge, the film's atom first); contacts within 1.17 times their covalent radii and 0.7 Å of both atoms' shortest: V–Ge 46.2 per nm² at 2.54–2.82 Å, Tc–Ge 11.2 per nm² at 2.90–3.08 Å", "structure": {"cell_A": [[4.001, 8.002, 0.0], [-8.002, 4.001, 0.0], [0.0, 0.0, 48.0]], "symbols": "Ge Ge Ge Ge Ge Ge Ge Ge Ge Ge Ge Ge Ge Ge Ge Ge H H Ge Ge Ge Ge Ge Ge Ge Ge Ge Ge Ge Ge Ge Ge Ge Ge H H Ge Ge Ge Ge Ge Ge Ge Ge Ge Ge Ge Ge Ge Ge Ge Ge H H Ge Ge Ge Ge Ge Ge Ge Ge Ge Ge Ge Ge Ge Ge Ge Ge H H Ge Ge Ge Ge Ge Ge Ge Ge Ge Ge Ge Ge Ge Ge Ge Ge H H Tc V Tc V Tc V Tc V Tc V Tc V Tc V Tc V Tc V Tc V Tc V Tc V Tc V Tc V Tc V Tc V Tc V Tc V Tc V Tc V Tc V Tc V Tc V Tc V Tc V Tc V Tc V Tc V Tc V Tc V Tc V Tc V Tc V Tc V Tc V Tc V", "substrate_atoms": 90, "positions_from_the_learned_potential_A": [[-4.0, 6.01, 8.23], [-4.0, 4.01, 9.6], [-2.0, 4.01, 11.01], [-2.0, 6.01, 12.43], [-4.0, 6.0, 13.85], [-4.0, 8.0, 15.26], [-2.0, 8.0, 16.68], [-2.0, 6.0, 18.09], [-4.0, 6.0, 19.51], [-4.0, 4.0, 20.92], [-2.0, 4.0, 22.34], [-2.0, 6.0, 23.75], [-4.0, 6.09, 25.15], [-3.99, 4.07, 26.47], [-1.23, 3.06, 28.77], [-3.74, 4.32, 28.94], [-2.81, 6.02, 7.28], [-5.19, 6.01, 7.29], [-4.0, 10.01, 8.23], [-4.0, 8.01, 9.6], [-2.0, 8.01, 11.01], [-2.0, 10.01, 12.43], [-4.0, 10.0, 13.85], [-4.0, 12.0, 15.26], [-6.0, 4.0, 16.68], [-2.0, 10.0, 18.09], [-4.0, 10.0, 19.51], [-4.0, 8.0, 20.92], [-2.0, 8.0, 22.34], [-2.0, 10.0, 23.75], [-4.0, 9.94, 25.17], [-3.74, 7.97, 26.73], [-2.61, 7.04, 28.95], [-4.04, 10.9, 29.03], [-2.81, 10.02, 7.28], [2.81, 6.01, 7.29], [0.01, 2.01, 8.23], [0.0, 0.01, 9.6], [-6.0, 4.01, 11.01], [-6.0, 6.01, 12.43], [-0.0, 2.0, 13.85], [-0.0, 4.0, 15.26], [-6.0, 8.0, 16.68], [-6.0, 6.0, 18.09], [0.0, 2.0, 19.51], [0.0, 0.0, 20.92], [-6.0, 4.0, 22.34], [-6.0, 6.0, 23.75], [-0.01, 1.96, 25.16], [3.45, 7.92, 26.5], [-6.27, 3.99, 27.42], [-6.62, 5.79, 29.01], [-6.81, 6.02, 7.28], [-1.19, 2.01, 7.29], [0.01, 6.01, 8.23], [0.0, 4.01, 9.6], [-6.0, 8.01, 11.01], [2.0, 6.01, 12.43], [-0.0, 6.0, 13.85], [-0.0, 8.0, 15.26], [2.0, 8.0, 16.68], [2.0, 6.0, 18.09], [0.0, 6.0, 19.51], [-0.0, 4.0, 20.92], [-6.0, 8.0, 22.34], [2.0, 6.0, 23.75], [-0.03, 6.01, 25.27], [0.08, 3.93, 26.7], [-5.78, 8.17, 28.26], [-0.03, 5.69, 28.95], [1.19, 6.02, 7.28], [-1.19, 6.01, 7.29], [-4.0, 2.01, 8.23], [0.0, 8.01, 9.6], [2.0, 8.01, 11.01], [-2.0, 2.0, 12.43], [-0.0, 10.0, 13.85], [-4.0, 4.0, 15.26], [-2.0, 4.0, 16.68], [-2.0, 2.0, 18.09], [-4.0, 2.0, 19.51], [-0.0, 8.0, 20.92], [2.0, 8.0, 22.34], [-2.0, 2.0, 23.75], [-3.97, 2.0, 25.17], [-0.17, 8.13, 26.74], [1.4, 8.26, 28.76], [-1.21, 9.46, 28.89], [-2.81, 2.02, 7.28], [-1.19, 10.01, 7.29], [-2.59, 6.96, 40.72], [-4.6, 6.3, 39.41], [-2.59, 6.96, 37.82], [-4.6, 6.3, 36.36], [-2.6, 6.96, 34.84], [-4.6, 6.29, 33.38], [-2.6, 6.96, 31.89], [-4.56, 6.34, 30.41], [-1.26, 9.63, 40.72], [-3.26, 8.96, 39.41], [-1.26, 9.63, 37.82], [-3.26, 8.96, 36.36], [-1.26, 9.63, 34.82], [-3.26, 8.98, 33.39], [-1.27, 9.64, 31.83], [-3.28, 8.96, 30.44], [-3.92, 4.29, 40.72], [-5.93, 3.63, 39.41], [-3.93, 4.3, 37.82], [-5.93, 3.63, 36.36], [-3.93, 4.29, 34.82], [-5.93, 3.63, 33.33], [-3.93, 4.3, 31.83], [-5.89, 3.6, 30.23], [0.08, 5.63, 40.72], [-1.93, 4.96, 39.41], [0.07, 5.63, 37.82], [-1.93, 4.96, 36.36], [0.07, 5.63, 34.85], [-1.93, 4.96, 33.4], [0.08, 5.63, 31.89], [-1.9, 4.97, 30.47], [1.41, 8.29, 40.72], [-0.59, 7.63, 39.41], [1.41, 8.3, 37.82], [-0.6, 7.63, 36.36], [1.41, 8.3, 34.83], [-0.6, 7.63, 33.41], [1.4, 8.29, 31.85], [-0.59, 7.62, 30.53], [-1.26, 2.96, 40.72], [-3.26, 2.3, 39.41], [-1.26, 2.96, 37.82], [-3.26, 2.29, 36.36], [-1.26, 2.96, 34.83], [-3.27, 2.3, 33.37], [-1.26, 2.96, 31.85], [-3.23, 2.25, 30.35], [-5.26, 8.29, 40.72], [0.74, 3.63, 39.41], [-5.26, 8.3, 37.82], [0.74, 3.63, 36.36], [-5.26, 8.29, 34.84], [0.74, 3.62, 33.4], [-5.26, 8.29, 31.88], [0.77, 3.69, 30.49], [-3.92, 10.96, 40.72], [2.07, 6.3, 39.41], [-3.93, 10.96, 37.82], [2.07, 6.3, 36.36], [-3.93, 10.97, 34.82], [2.08, 6.3, 33.38], [-3.94, 10.97, 31.83], [2.02, 6.21, 30.33], [-6.59, 5.63, 40.72], [-0.59, 0.96, 39.41], [-6.6, 5.63, 37.82], [-0.6, 0.96, 36.36], [-6.6, 5.62, 34.81], [-0.59, 0.95, 33.36], [-6.6, 5.62, 31.8], [-0.67, 0.99, 30.39]], "relaxed_positions_A": [[-4.0, 6.01, 8.23], [-4.0, 4.01, 9.6], [-2.0, 4.01, 11.01], [-2.0, 6.01, 12.43], [-4.0, 6.0, 13.85], [-4.0, 8.0, 15.26], [-2.0, 8.0, 16.68], [-2.0, 6.0, 18.09], [-4.0, 6.0, 19.51], [-4.0, 4.0, 20.92], [-2.0, 4.0, 22.34], [-2.0, 6.0, 23.75], [-4.02, 6.07, 25.15], [-3.42, 4.09, 26.41], [-1.26, 3.28, 28.94], [-3.91, 4.57, 28.93], [-2.81, 6.02, 7.28], [-5.19, 6.01, 7.29], [-4.0, 10.01, 8.23], [-4.0, 8.01, 9.6], [-2.0, 8.01, 11.01], [-2.0, 10.01, 12.43], [-4.0, 10.0, 13.85], [-4.0, 12.0, 15.26], [-6.0, 4.0, 16.68], [-2.0, 10.0, 18.09], [-4.0, 10.0, 19.51], [-4.0, 8.0, 20.92], [-2.0, 8.0, 22.34], [-2.0, 10.0, 23.75], [-3.99, 9.9, 25.15], [-4.01, 7.97, 26.73], [-2.7, 7.31, 28.85], [-4.17, 11.24, 28.93], [-2.81, 10.02, 7.28], [2.81, 6.01, 7.29], [0.01, 2.01, 8.23], [0.0, 0.01, 9.6], [-6.0, 4.01, 11.01], [-6.0, 6.01, 12.43], [0.0, 2.0, 13.85], [0.0, 4.0, 15.26], [-6.0, 8.0, 16.68], [-6.0, 6.0, 18.09], [0.0, 2.0, 19.51], [0.0, 0.0, 20.92], [-6.0, 4.0, 22.34], [-6.0, 6.0, 23.75], [-0.05, 2.03, 25.21], [3.42, 7.9, 26.37], [-6.07, 3.99, 27.49], [-6.72, 6.03, 28.89], [-6.81, 6.02, 7.28], [-1.19, 2.01, 7.29], [0.01, 6.01, 8.23], [0.0, 4.01, 9.6], [-6.0, 8.01, 11.01], [2.0, 6.01, 12.43], [0.0, 6.0, 13.85], [0.0, 8.0, 15.26], [2.0, 8.0, 16.68], [2.0, 6.0, 18.09], [0.0, 6.0, 19.51], [0.0, 4.0, 20.92], [-6.0, 8.0, 22.34], [2.0, 6.0, 23.75], [-0.0, 6.0, 25.25], [-0.84, 4.0, 26.55], [-5.39, 8.5, 28.84], [-0.07, 5.85, 28.81], [1.19, 6.02, 7.28], [-1.19, 6.01, 7.29], [-4.0, 2.01, 8.23], [0.0, 8.01, 9.6], [2.0, 8.01, 11.01], [-2.0, 2.0, 12.43], [0.0, 10.0, 13.85], [-4.0, 4.0, 15.26], [-2.0, 4.0, 16.68], [-2.0, 2.0, 18.09], [-4.0, 2.0, 19.51], [0.0, 8.0, 20.92], [2.0, 8.0, 22.34], [-2.0, 2.0, 23.75], [-3.95, 1.99, 25.21], [0.86, 8.02, 26.51], [1.14, 8.49, 28.93], [-1.37, 9.79, 28.82], [-2.81, 2.02, 7.28], [-1.19, 10.01, 7.29], [-2.71, 7.22, 40.76], [-4.71, 6.56, 39.46], [-2.71, 7.22, 37.86], [-4.71, 6.56, 36.41], [-2.71, 7.23, 34.86], [-4.72, 6.55, 33.42], [-2.72, 7.23, 31.89], [-4.67, 6.56, 30.47], [-1.37, 9.89, 40.76], [-3.38, 9.22, 39.46], [-1.38, 9.89, 37.86], [-3.38, 9.22, 36.41], [-1.38, 9.9, 34.84], [-3.38, 9.23, 33.42], [-1.38, 9.9, 31.82], [-3.4, 9.25, 30.47], [-4.04, 4.55, 40.76], [-6.05, 3.89, 39.46], [-4.04, 4.56, 37.86], [-6.05, 3.89, 36.41], [-4.05, 4.55, 34.85], [-6.05, 3.89, 33.37], [-4.03, 4.56, 31.84], [-6.04, 3.9, 30.32], [-0.04, 5.89, 40.76], [-2.04, 5.22, 39.46], [-0.04, 5.89, 37.86], [-2.05, 5.22, 36.41], [-0.05, 5.89, 34.87], [-2.05, 5.22, 33.43], [-0.04, 5.89, 31.89], [-2.01, 5.25, 30.48], [1.29, 8.56, 40.76], [-0.71, 7.89, 39.46], [1.29, 8.56, 37.86], [-0.71, 7.89, 36.41], [1.29, 8.56, 34.85], [-0.71, 7.89, 33.43], [1.28, 8.56, 31.87], [-0.75, 7.86, 30.54], [-1.37, 3.22, 40.76], [-3.38, 2.56, 39.46], [-1.38, 3.22, 37.86], [-3.38, 2.56, 36.41], [-1.38, 3.22, 34.85], [-3.39, 2.56, 33.41], [-1.37, 3.22, 31.87], [-3.36, 2.54, 30.42], [-5.37, 8.56, 40.76], [0.62, 3.89, 39.46], [-5.38, 8.56, 37.86], [0.62, 3.89, 36.41], [-5.38, 8.56, 34.86], [0.62, 3.89, 33.44], [-5.37, 8.56, 31.89], [0.65, 3.92, 30.55], [-4.04, 11.22, 40.76], [1.96, 6.56, 39.46], [-4.04, 11.22, 37.86], [1.95, 6.56, 36.41], [-4.04, 11.23, 34.84], [1.96, 6.56, 33.42], [-4.06, 11.23, 31.83], [1.92, 6.53, 30.45], [-6.71, 5.89, 40.76], [-0.71, 1.22, 39.46], [-6.71, 5.89, 37.86], [-0.71, 1.22, 36.41], [-6.71, 5.88, 34.84], [-0.71, 1.22, 33.41], [-6.71, 5.88, 31.83], [-0.74, 1.24, 30.43]], "largest_force_eV_per_A": 0.057}, "notes_on_the_results": {"warnings": ["The Fermi level has reached r²SCAN's own valence band, whose carriers hold it back, so the barriers are less sure. The edges are read just behind the relaxed atoms.", "A negative barrier's size isn't reliable, since the edges were corrected after the charge had settled, and the k-mesh misses the band's extremum. It means that there is little or no barrier, and that the other is about the gap.", "The joined cell has rearranged, moving an atom of Ge in Ge by 3.4 Å, and another search could end elsewhere.", "Alone, the slab of Ge has rearranged, moving an atom of Ge by 1.2 Å. Its bare levels are that slab's, and the work is measured against it."]}, "run_times": ["structure search with the learned potential PET-MAD and D3 (162 atoms): 347 s on 16 vCPUs (AMD EPYC).", "r²SCAN+rVV10 potentials and edges of a bulk crystal in our DFT code (2 atoms): 3 s on 16 vCPUs (AMD EPYC).", "HSE06 band edges of a bulk crystal in our DFT code (2 atoms): 4 s on 16 vCPUs (AMD EPYC).", "r²SCAN+rVV10 relaxation of a slab in our DFT code, 5 runs (72 to 162 atoms): 29 to 2,430 s each on 16 vCPUs (AMD EPYC, Intel Xeon).", "r²SCAN+rVV10 single point of a slab in our DFT code, 2 runs (162 atoms): 279 to 303 s each on 60 vCPUs (Intel Xeon).", "r²SCAN+rVV10 single point of a slab in our DFT code, 3 runs (72 to 90 atoms): 36 to 145 s each on 16 vCPUs (AMD EPYC, Intel Xeon)."]}